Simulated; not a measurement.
{"material": "P6₃/mmc Ti₃SiC₂(0001) on I-42d AgAlS₂(103)", "family": "metals on semiconductors and insulators", "design": {"substrate": "AgAlS2", "film": "Ti3SiC2", "fit": 1}, "method": "One abrupt interface between two stoichiometric slabs in vacuum, at 0 K, with the film strained to the substrate. Indices are on the axes of each space group's standard setting. Each crystal was relaxed beforehand in r²SCAN+rVV10 in VASP. The learned potential PET-MAD ranked its faces and endings, and with D3 chose the arrangement, and but for magnetic metals and some other magnets set the film's thinning and inner displacements and each slab's far face, which DFT holds as they are. r²SCAN+rVV10 in our DFT code (PAW, 480 eV, dipole correction) relaxed up to 6 Å on each side of the interface, and the same atoms of each slab alone, for up to three pairs of endings. The values are those of the pair with the highest work of separation less the cost of its two cuts, which is the potential's less what the bare slabs gain in DFT. Band edges are those of the unstrained bulk crystals in HSE06, plus any spin–orbit shift from r²SCAN in VASP, lined up by the atoms' potentials in each slab's middle, and followed to the interface along any field there.", "check_against_measurements": {"summary": "The barriers were compared with published measurements on 249 pairs, whatever face was measured and with a pair's two barriers related by its measured gap, and were 0.45 eV off for electrons and 0.53 for holes (root mean square), with the largest misses on wide gaps. Their differences between two substrates under one metal beat predicting none, though for electrons only narrowly without the gaps of over 5 eV, but those between two metals on one substrate didn't: they were 0.44 eV off against 0.38, though 70% of those measured at 0.2 eV or more had the right sign. The works were compared with those of 62 pairs, mostly from liquid drops on ceramics or glass and then raised by 28% (the median by which the solid metals' calculated surface energies exceed their liquids' measured surface tensions), and were 0.76 J/m² too high on average, most of all on nitrides, SiC and diamond, and their differences were worse than predicting none (1.04 against 0.54 J/m²). The dipole is unchecked. Where two metals' barriers were calculated to differ by 0.65 eV or more, the measured difference was typically a third of that, so a ranking of metals is the calculation's, and may not hold in real contacts. The 25 electron barriers that were calculated at 0.6 eV or less, with 1.5 eV or more for holes, were 0.5 eV too low on average. About a fifth of the library was added after this comparison: most of its magnets, ordered alloys and semimetals, every crystal of over 24 atoms, and those with Pr, Nd or a noble gas. Eleven electron barriers with those metals, seven of them Cr's, were then 0.77 eV off, or 0.43 without Cr on BN, which was 2.2 eV too low. Three more were stopped unfinished.", "properties": {"electron barrier": {"bar": "missed, with an error in a change of substrate of 0.63 eV, against a bar of 0.40 and 1.31 for predicting no change", "least_change_taken_as_resolved": "0.65 eV"}, "hole barrier": {"bar": "missed, with an error in a change of substrate of 0.80 eV, against a bar of 0.40 and 1.71 for predicting no change", "least_change_taken_as_resolved": "0.8 eV"}}, "failed": {"a barrier's change between two metals on one substrate": "an error of 0.44 eV, against a bar of 0.40 and 0.38 for predicting no change", "work of separation": "an error in a change of 1.04 J/m², against a bar of 0.45 and 0.54 for predicting no change"}}, "known_limit": "Against measurements of liquid metals on crystals with a gap, this method's works of separation did worse than predicting no change. They are those of ideal, clean faces, and can be many times the measured ones, above all on diamond, SiC and nitrides. Our DFT code often warns that a k-mesh, which is shifted off Γ, lacks the crystal's symmetry. For 107 bulk crystals with that warning, the HSE06 gaps were within 0.1 eV of VASP's. Its effect on the slabs is untested.", "warnings": ["Nothing tests how far the two crystals would react in time, or whether this interface could be grown. Other faces, endings or oxygen contents can give very different values."], "caution": "Some of these results are doubtful; see the notes after them.", "substrate": {"formula": "AgAlS2", "space_group": "I-42d", "lattice_lengths_A": [5.707, 5.707, 10.278], "face": "(103)", "cells_in_the_ending": 1, "outer_planes_before_relaxing": "Ag, S at 0.4 Å, AgS at 0.9 Å, Al at 1.5 Å", "on_the_relaxed_bare_face": "each element's outermost atom lies at a depth of 0.0 Å for S, 0.6 Å for Ag and 1.7 Å for Al", "hse06_gap_eV": 3.19, "r2scan_rvv10_gap_without_spin_orbit_coupling_eV": 2.51, "spin_orbit_coupling_included": true, "bare_ionisation_energy_eV": 7.07, "bare_electron_affinity_eV": 3.88}, "film": {"formula": "Ti3SiC2", "space_group": "P6_3/mmc", "lattice_lengths_A": [3.066, 3.066, 17.651], "face": "(0001)", "cells_in_the_ending": 1, "outer_planes_before_relaxing": "Ti, C at 1.1 Å, Ti at 2.4 Å", "on_the_relaxed_bare_face": "each element's outermost atom lies at a depth of 0.0 Å for Ti, 1.0 Å for C and 6.7 Å for Si", "note": "The lattice lengths are the unstrained crystal's, and the bare levels the strained film's.", "bare_work_function_eV": 4.82}, "fit": "14 cells of Ti₃SiC₂(0001) on 2 of AgAlS₂(103), with [01-10] along [3-1-1], in 114.0 Å² and 280 atoms; the film is strained by +3.4% and −3.3% in the plane and +0.0% along its normal", "values": {"electron_barrier_eV": 0.73, "hole_barrier_eV": 2.46, "work_of_separation_J_per_m2": 2.96, "shortest_distance_across_A": 2.38, "interface_dipole_eV": 0.21}, "standard_errors": {}, "definitions": {"electron_barrier_eV": "The substrate's conduction edge less the Fermi level.", "hole_barrier_eV": "The Fermi level less the substrate's valence edge.", "work_of_separation_J_per_m2": "The energy to part the interface into two relaxed slabs, with the film still strained.", "shortest_distance_across_A": "The shortest distance between an atom of the substrate and one of the film.", "interface_dipole_eV": "How far joining raises the film's levels against the substrate's, from where a common vacuum level puts them."}, "search": ["the learned potential PET-MAD, with D3's dispersion, relaxed 64 placings of 4 pairs of endings, and has a work of separation of 3.23 J/m² for this one", "AgAlS₂ ends, before relaxing and in one cell of its face, in Ag, S at 0.4 Å, AgS at 0.9 Å, Al at 1.5 Å", "Ti₃SiC₂ ends, before relaxing and in one cell of its face, in Ti, C at 1.1 Å, Ti at 2.4 Å"], "other_endings": ["in the same DFT with AgAlS₂ ending in S, Al at 0.5 Å, S at 0.9 Å, Al at 1.2 Å, which ranks 0.13 J/m² behind: electron barrier 1.02 eV, hole barrier 2.17 eV, dipole −0.61 eV and work of separation 2.82 J/m², with a bare ionisation energy of 7.60 eV for AgAlS₂ and Ti–S nearest across (its joined cell's furthest atom, of Ag, moved 1.97 Å; less sure, for a rearranged joined cell and the start of a reaction or of mixing)"], "bonding": "shortest distance across 2.38 Å (Ti–S, the film's atom first); contacts within 1.17 times their covalent radii and 0.7 Å of both atoms' shortest: Ti–S 14.9 per nm² at 2.38–3.04 Å, Ti–Al 4.4 per nm² at 2.70–3.03 Å, Ti–Ag 12.3 per nm² at 2.73–3.06 Å", "structure": {"cell_A": [[2.854, 9.985, 0.0], [-11.415, 0.0, 0.0], [0.0, 0.0, 51.2]], "symbols": "S Al S Al S Ag S Ag S Al S Al S Ag S Ag S Al S Al S Ag S Ag S Al S Al S Ag S Ag S Al S Al S Ag S Ag S Al S Al S Ag S Ag S Al S Al S Ag S Ag S Al S Al S Ag S Ag S Al S Al S Ag S Ag S Al S Al S Ag S Ag S Al S Al S Ag S Ag S Al S Al S Ag S Ag S Al S Al S Ag S Ag S Al S Al S Ag S Ag Si Ti C Ti C Ti Si Ti C Ti C Ti Si Ti C Ti C Ti Si Ti C Ti C Ti Si Ti C Ti C Ti Si Ti C Ti C Ti Si Ti C Ti C Ti Si Ti C Ti C Ti Si Ti C Ti C Ti Si Ti C Ti C Ti Si Ti C Ti C Ti Si Ti C Ti C Ti Si Ti C Ti C Ti Si Ti C Ti C Ti Si Ti C Ti C Ti Si Ti C Ti C Ti Si Ti C Ti C Ti Si Ti C Ti C Ti Si Ti C Ti C Ti Si Ti C Ti C Ti Si Ti C Ti C Ti Si Ti C Ti C Ti Si Ti C Ti C Ti Si Ti C Ti C Ti Si Ti C Ti C Ti Si Ti C Ti C Ti Si Ti C Ti C Ti Si Ti C Ti C Ti", "substrate_atoms": 112, "positions_from_the_learned_potential_A": [[-4.28, 3.59, 6.86], [-5.21, 2.16, 8.07], [-4.56, 0.01, 7.87], [-2.54, 8.37, 9.09], [-7.22, 6.46, 9.0], [-3.17, 4.28, 8.91], [-1.17, 2.52, 9.55], [-3.0, 0.75, 9.76], [-4.44, 8.58, 10.19], [-5.74, 6.74, 10.65], [-4.49, 4.92, 11.05], [-5.73, 3.06, 11.39], [-4.29, 1.38, 11.88], [-2.86, 9.24, 12.08], [-6.89, 7.37, 12.51], [-2.85, 5.49, 12.88], [-1.43, 3.39, 13.11], [-2.85, 1.72, 13.61], [-4.53, 9.82, 13.98], [-5.71, 7.93, 14.34], [-4.28, 6.27, 14.84], [-5.71, 4.16, 15.08], [-4.03, 2.28, 15.45], [-5.71, 0.4, 15.81], [-7.13, 8.28, 16.05], [-2.85, 6.61, 16.55], [-1.68, 4.73, 16.91], [-2.85, 2.84, 17.28], [-1.43, 1.17, 17.78], [-5.71, 9.06, 18.02], [-4.03, 7.17, 18.38], [-5.71, 5.29, 18.75], [-4.28, 3.19, 18.99], [-5.71, 1.52, 19.48], [-7.39, 9.62, 19.85], [-2.85, 7.74, 20.22], [-7.13, 6.07, 20.72], [-2.85, 3.97, 20.95], [-1.18, 2.08, 21.32], [-2.85, 0.2, 21.69], [-4.28, 8.08, 21.93], [-5.75, 6.45, 22.45], [-4.42, 4.67, 22.88], [-5.57, 2.74, 23.0], [-4.36, 0.93, 23.63], [-2.68, 8.75, 23.68], [-6.96, 7.33, 24.19], [-3.24, 5.16, 25.18], [-1.65, 3.01, 24.43], [-2.99, 1.45, 25.34], [-7.91, 0.03, 26.67], [-6.59, 7.98, 26.35], [-4.29, 6.96, 26.77], [-6.49, 5.03, 26.42], [-3.98, 2.79, 26.84], [-2.07, 9.2, 26.42], [-9.99, 3.59, 6.86], [0.5, 2.16, 8.07], [-10.27, 0.01, 7.87], [-8.25, 8.37, 9.09], [-1.51, 6.46, 9.0], [-8.88, 4.28, 8.91], [-6.87, 2.52, 9.55], [-8.71, 0.75, 9.76], [1.26, 8.58, 10.19], [-0.03, 6.74, 10.65], [1.22, 4.92, 11.05], [-0.02, 3.06, 11.39], [-10.0, 1.38, 11.88], [-8.56, 9.24, 12.08], [-1.18, 7.37, 12.51], [-8.56, 5.49, 12.88], [-7.13, 3.39, 13.11], [-8.56, 1.72, 13.61], [1.18, 9.82, 13.98], [0.0, 7.93, 14.34], [1.43, 6.27, 14.84], [-0.0, 4.16, 15.08], [-9.74, 2.28, 15.45], [-0.0, 0.4, 15.81], [-1.43, 8.28, 16.05], [-8.56, 6.61, 16.55], [-7.39, 4.73, 16.91], [-8.56, 2.84, 17.28], [-7.13, 1.17, 17.78], [-0.0, 9.06, 18.02], [1.68, 7.17, 18.38], [-0.0, 5.29, 18.75], [-9.99, 3.19, 18.99], [0.0, 1.52, 19.48], [-1.68, 9.62, 19.85], [-8.56, 7.74, 20.22], [-1.43, 6.07, 20.72], [-8.56, 3.97, 20.95], [-6.88, 2.08, 21.32], [-8.56, 0.2, 21.69], [1.43, 8.08, 21.93], [0.01, 6.37, 22.4], [1.23, 4.52, 22.81], [0.07, 2.61, 23.09], [-9.99, 0.94, 23.82], [2.11, 8.54, 24.4], [-1.24, 6.8, 24.25], [-8.7, 5.47, 24.59], [-7.0, 3.27, 24.57], [-8.44, 1.75, 25.25], [0.67, 9.55, 26.32], [-0.91, 6.33, 26.45], [1.59, 6.14, 26.79], [-0.54, 3.57, 26.54], [-9.03, 3.04, 26.94], [-11.08, 0.56, 26.35], [-3.47, 4.37, 44.34], [-5.21, 3.91, 42.2], [-3.91, 2.73, 41.09], [-3.44, 4.39, 39.81], [-5.2, 3.92, 38.52], [-3.9, 2.73, 37.41], [-3.39, 4.42, 35.39], [-3.9, 2.73, 33.37], [-5.21, 3.91, 32.28], [-3.44, 4.39, 31.01], [-3.94, 2.71, 29.79], [-5.22, 3.88, 28.68], [-6.52, 5.09, 44.34], [-8.27, 4.62, 42.2], [-6.97, 3.44, 41.09], [-6.5, 5.1, 39.81], [-8.26, 4.63, 38.52], [-6.96, 3.45, 37.41], [-6.45, 5.13, 35.39], [-6.96, 3.45, 33.37], [-8.26, 4.63, 32.27], [-6.51, 5.1, 30.98], [-7.0, 3.42, 29.67], [-8.31, 4.63, 28.59], [-9.58, 5.8, 44.34], [0.09, 5.34, 42.2], [-10.03, 4.15, 41.09], [-9.55, 5.82, 39.81], [0.1, 5.34, 38.52], [-10.02, 4.16, 37.41], [-9.51, 5.85, 35.39], [-10.02, 4.16, 33.37], [0.1, 5.34, 32.28], [-9.55, 5.82, 31.0], [-10.03, 4.15, 29.72], [0.09, 5.34, 28.66], [-2.65, 1.52, 44.34], [-4.39, 1.06, 42.2], [-0.24, 9.86, 41.09], [-2.62, 1.54, 39.81], [-4.39, 1.07, 38.52], [-0.23, 9.87, 37.41], [-2.58, 1.57, 35.39], [-0.24, 9.86, 33.37], [-4.4, 1.06, 32.28], [-2.63, 1.53, 31.0], [-0.23, 9.88, 29.66], [-4.4, 1.08, 28.63], [-5.71, 2.23, 44.34], [-7.45, 1.77, 42.2], [-6.16, 0.59, 41.09], [-5.68, 2.25, 39.81], [-7.44, 1.78, 38.52], [-6.15, 0.6, 37.41], [-5.63, 2.28, 35.39], [-6.15, 0.59, 33.37], [-7.45, 1.77, 32.28], [-5.71, 2.23, 30.99], [-6.16, 0.59, 29.63], [-7.59, 1.75, 28.59], [-8.77, 2.95, 44.34], [-10.51, 2.48, 42.2], [-9.21, 1.3, 41.09], [-8.74, 2.97, 39.81], [-10.5, 2.49, 38.52], [-9.2, 1.31, 37.41], [-8.69, 2.99, 35.39], [-9.2, 1.31, 33.37], [-10.5, 2.49, 32.28], [-8.73, 2.96, 30.99], [-9.23, 1.28, 29.71], [-10.55, 2.47, 28.67], [-0.41, 3.66, 44.34], [-2.15, 3.2, 42.2], [-0.86, 2.01, 41.09], [-0.38, 3.68, 39.81], [-2.14, 3.2, 38.52], [-0.85, 2.02, 37.41], [-0.33, 3.71, 35.39], [-0.85, 2.02, 33.37], [-2.15, 3.2, 32.29], [-0.39, 3.67, 31.0], [-0.9, 2.0, 29.72], [-2.2, 3.2, 28.68], [-2.04, 9.36, 44.34], [-3.78, 8.9, 42.2], [-2.49, 7.72, 41.09], [-2.01, 9.38, 39.81], [-3.77, 8.91, 38.52], [-2.48, 7.73, 37.41], [-1.96, 9.41, 35.39], [-2.48, 7.72, 33.37], [-3.77, 8.91, 32.27], [-2.02, 9.38, 30.97], [-2.47, 7.72, 29.66], [-3.8, 8.9, 28.54], [-7.95, 0.09, 44.34], [-6.84, 9.62, 42.2], [-5.54, 8.43, 41.09], [-7.92, 0.11, 39.81], [-6.83, 9.62, 38.52], [-5.53, 8.44, 37.41], [-7.88, 0.14, 35.39], [-5.53, 8.44, 33.37], [-6.83, 9.62, 32.27], [-7.91, 0.1, 30.98], [-5.53, 8.41, 29.68], [-6.82, 9.59, 28.6], [-11.01, 0.81, 44.34], [-1.34, 0.34, 42.2], [-8.6, 9.14, 41.09], [-10.98, 0.83, 39.81], [-1.33, 0.35, 38.52], [-8.59, 9.15, 37.41], [-10.93, 0.85, 35.39], [-8.59, 9.15, 33.37], [-1.33, 0.35, 32.28], [-10.98, 0.82, 30.99], [-8.6, 9.15, 29.68], [-1.3, 0.35, 28.62], [-1.22, 6.51, 44.34], [-2.97, 6.05, 42.2], [-1.67, 4.86, 41.09], [-1.2, 6.53, 39.81], [-2.96, 6.06, 38.52], [-1.66, 4.87, 37.41], [-1.15, 6.56, 35.39], [-1.66, 4.87, 33.37], [-2.96, 6.06, 32.28], [-1.19, 6.53, 30.99], [-1.68, 4.85, 29.72], [-2.94, 6.07, 28.62], [-4.28, 7.23, 44.34], [-6.02, 6.76, 42.2], [-4.73, 5.58, 41.09], [-4.25, 7.24, 39.81], [-6.02, 6.77, 38.52], [-4.72, 5.59, 37.41], [-4.21, 7.27, 35.39], [-4.72, 5.59, 33.37], [-6.01, 6.77, 32.27], [-4.24, 7.24, 30.98], [-4.7, 5.54, 29.71], [-5.98, 6.71, 28.63], [-7.34, 7.94, 44.34], [-9.08, 7.48, 42.2], [-7.79, 6.29, 41.09], [-7.31, 7.96, 39.81], [-9.07, 7.48, 38.52], [-7.78, 6.3, 37.41], [-7.26, 7.98, 35.39], [-7.78, 6.3, 33.37], [-9.07, 7.48, 32.27], [-7.3, 7.96, 30.98], [-7.79, 6.29, 29.69], [-9.04, 7.46, 28.64], [1.02, 8.65, 44.34], [-0.72, 8.19, 42.2], [0.57, 7.0, 41.09], [1.05, 8.67, 39.81], [-0.72, 8.2, 38.52], [0.58, 7.01, 37.41], [1.09, 8.7, 35.39], [0.58, 7.01, 33.37], [-0.72, 8.2, 32.27], [1.05, 8.68, 30.98], [0.58, 7.03, 29.7], [-0.71, 8.22, 28.61]], "relaxed_positions_A": [[-4.28, 3.59, 6.86], [-5.21, 2.16, 8.07], [-4.56, 0.01, 7.87], [-2.54, 8.37, 9.09], [-7.22, 6.46, 9.0], [-3.17, 4.28, 8.91], [-1.17, 2.52, 9.55], [-3.0, 0.75, 9.76], [-4.44, 8.58, 10.19], [-5.74, 6.74, 10.65], [-4.49, 4.92, 11.05], [-5.73, 3.06, 11.39], [-4.29, 1.38, 11.88], [-2.86, 9.24, 12.08], [-6.89, 7.37, 12.51], [-2.85, 5.49, 12.88], [-1.43, 3.39, 13.11], [-2.85, 1.72, 13.61], [-4.53, 9.82, 13.98], [-5.71, 7.93, 14.34], [-4.28, 6.27, 14.84], [-5.71, 4.16, 15.08], [-4.03, 2.28, 15.45], [-5.71, 0.4, 15.81], [-7.13, 8.28, 16.05], [-2.85, 6.61, 16.55], [-1.68, 4.73, 16.91], [-2.85, 2.84, 17.28], [-1.43, 1.17, 17.78], [-5.71, 9.06, 18.02], [-4.03, 7.17, 18.38], [-5.71, 5.29, 18.75], [-4.28, 3.19, 18.99], [-5.71, 1.52, 19.48], [-7.39, 9.62, 19.85], [-2.85, 7.74, 20.22], [-7.13, 6.07, 20.72], [-2.85, 3.97, 20.95], [-1.18, 2.08, 21.32], [-2.85, 0.2, 21.69], [-4.28, 8.08, 21.93], [-5.72, 6.41, 22.47], [-4.4, 4.65, 22.89], [-5.57, 2.76, 23.01], [-4.38, 0.92, 23.61], [-2.68, 8.75, 23.69], [-6.95, 7.31, 24.2], [-2.94, 4.79, 26.22], [-1.71, 3.02, 24.41], [-2.97, 1.41, 25.32], [-7.83, 0.07, 26.68], [-6.61, 8.0, 26.37], [-4.34, 6.98, 26.79], [-6.54, 5.03, 26.45], [-4.24, 2.58, 26.77], [-2.06, 9.14, 26.44], [-9.99, 3.59, 6.86], [0.5, 2.16, 8.07], [-10.27, 0.01, 7.87], [-8.25, 8.37, 9.09], [-1.51, 6.46, 9.0], [-8.88, 4.28, 8.91], [-6.87, 2.52, 9.55], [-8.71, 0.75, 9.76], [1.26, 8.58, 10.19], [-0.03, 6.74, 10.65], [1.22, 4.92, 11.05], [-0.02, 3.06, 11.39], [-10.0, 1.38, 11.88], [-8.56, 9.24, 12.08], [-1.18, 7.37, 12.51], [-8.56, 5.49, 12.88], [-7.13, 3.39, 13.11], [-8.56, 1.72, 13.61], [1.18, 9.82, 13.98], [0.0, 7.93, 14.34], [1.43, 6.27, 14.84], [0.0, 4.16, 15.08], [-9.74, 2.28, 15.45], [0.0, 0.4, 15.81], [-1.43, 8.28, 16.05], [-8.56, 6.61, 16.55], [-7.39, 4.73, 16.91], [-8.56, 2.84, 17.28], [-7.13, 1.17, 17.78], [0.0, 9.06, 18.02], [1.68, 7.17, 18.38], [0.0, 5.29, 18.75], [-9.99, 3.19, 18.99], [0.0, 1.52, 19.48], [-1.68, 9.62, 19.85], [-8.56, 7.74, 20.22], [-1.43, 6.07, 20.72], [-8.56, 3.97, 20.95], [-6.88, 2.08, 21.32], [-8.56, 0.2, 21.69], [1.43, 8.08, 21.93], [-0.01, 6.39, 22.43], [1.21, 4.53, 22.8], [0.05, 2.62, 23.12], [-9.99, 0.97, 23.84], [2.14, 8.57, 24.4], [-1.29, 6.77, 24.23], [-8.7, 5.47, 24.61], [-7.05, 3.28, 24.55], [-8.45, 1.76, 25.29], [0.68, 9.53, 26.29], [-0.92, 6.47, 26.42], [1.51, 6.19, 26.76], [-0.5, 3.44, 26.54], [-9.05, 3.09, 26.96], [-11.06, 0.55, 26.38], [-3.47, 4.39, 44.36], [-5.21, 3.93, 42.22], [-3.91, 2.74, 41.11], [-3.44, 4.41, 39.83], [-5.2, 3.93, 38.54], [-3.9, 2.75, 37.43], [-3.39, 4.43, 35.41], [-3.91, 2.75, 33.39], [-5.21, 3.93, 32.29], [-3.43, 4.41, 31.03], [-3.93, 2.74, 29.78], [-5.19, 3.91, 28.68], [-6.52, 5.1, 44.36], [-8.27, 4.64, 42.22], [-6.97, 3.45, 41.11], [-6.5, 5.12, 39.83], [-8.26, 4.65, 38.54], [-6.96, 3.46, 37.43], [-6.45, 5.15, 35.41], [-6.96, 3.46, 33.39], [-8.26, 4.64, 32.29], [-6.5, 5.12, 31.02], [-6.96, 3.46, 29.68], [-8.28, 4.63, 28.64], [-9.58, 5.81, 44.36], [0.09, 5.35, 42.22], [-10.03, 4.17, 41.11], [-9.55, 5.83, 39.83], [0.1, 5.36, 38.54], [-10.02, 4.18, 37.43], [-9.51, 5.86, 35.41], [-10.02, 4.17, 33.39], [0.1, 5.36, 32.29], [-9.54, 5.84, 31.02], [-10.03, 4.17, 29.73], [0.08, 5.35, 28.68], [-2.65, 1.54, 44.36], [-4.39, 1.07, 42.22], [-0.25, 9.87, 41.11], [-2.62, 1.55, 39.83], [-4.39, 1.08, 38.54], [-0.24, 9.88, 37.43], [-2.58, 1.58, 35.41], [-0.24, 9.88, 33.39], [-4.39, 1.08, 32.29], [-2.62, 1.55, 31.02], [-0.22, 9.89, 29.69], [-4.41, 1.09, 28.68], [-5.71, 2.25, 44.36], [-7.45, 1.79, 42.22], [-6.16, 0.6, 41.11], [-5.68, 2.27, 39.83], [-7.44, 1.79, 38.54], [-6.15, 0.61, 37.43], [-5.63, 2.3, 35.41], [-6.15, 0.61, 33.39], [-7.45, 1.79, 32.29], [-5.71, 2.26, 31.01], [-6.16, 0.61, 29.68], [-7.56, 1.78, 28.62], [-8.77, 2.96, 44.36], [-10.51, 2.5, 42.22], [-9.21, 1.31, 41.11], [-8.74, 2.98, 39.83], [-10.5, 2.51, 38.54], [-9.2, 1.32, 37.43], [-8.69, 3.01, 35.41], [-9.2, 1.32, 33.39], [-10.5, 2.5, 32.29], [-8.74, 2.98, 31.02], [-9.21, 1.3, 29.72], [-10.55, 2.49, 28.7], [-0.41, 3.67, 44.36], [-2.15, 3.21, 42.22], [-0.86, 2.03, 41.11], [-0.38, 3.69, 39.83], [-2.14, 3.22, 38.54], [-0.85, 2.04, 37.43], [-0.33, 3.72, 35.41], [-0.85, 2.04, 33.39], [-2.15, 3.22, 32.3], [-0.39, 3.69, 31.03], [-0.89, 2.02, 29.74], [-2.19, 3.22, 28.68], [-2.04, 9.38, 44.36], [-3.78, 8.92, 42.22], [-2.49, 7.73, 41.11], [-2.01, 9.4, 39.83], [-3.78, 8.93, 38.54], [-2.48, 7.74, 37.43], [-1.97, 9.43, 35.41], [-2.48, 7.74, 33.39], [-3.77, 8.93, 32.28], [-2.02, 9.4, 31.01], [-2.46, 7.75, 29.7], [-3.79, 8.91, 28.59], [-7.95, 0.11, 44.36], [-6.84, 9.63, 42.22], [-5.55, 8.45, 41.11], [-7.92, 0.13, 39.83], [-6.83, 9.64, 38.54], [-5.54, 8.46, 37.43], [-7.88, 0.16, 35.41], [-5.54, 8.45, 33.39], [-6.83, 9.63, 32.28], [-7.91, 0.12, 31.01], [-5.52, 8.44, 29.71], [-6.81, 9.6, 28.63], [-11.01, 0.82, 44.36], [-1.34, 0.36, 42.22], [-8.6, 9.16, 41.11], [-10.98, 0.84, 39.83], [-1.33, 0.37, 38.54], [-8.59, 9.17, 37.43], [-10.93, 0.87, 35.41], [-8.59, 9.17, 33.39], [-1.33, 0.36, 32.29], [-10.97, 0.83, 31.02], [-8.59, 9.18, 29.68], [-1.3, 0.38, 28.63], [-1.23, 6.53, 44.36], [-2.97, 6.07, 42.22], [-1.67, 4.88, 41.11], [-1.2, 6.55, 39.83], [-2.96, 6.07, 38.54], [-1.66, 4.89, 37.43], [-1.15, 6.57, 35.41], [-1.66, 4.89, 33.39], [-2.96, 6.07, 32.29], [-1.18, 6.56, 31.02], [-1.67, 4.88, 29.73], [-2.94, 6.11, 28.65], [-4.28, 7.24, 44.36], [-6.03, 6.78, 42.22], [-4.73, 5.59, 41.11], [-4.25, 7.26, 39.83], [-6.02, 6.79, 38.54], [-4.72, 5.6, 37.43], [-4.21, 7.29, 35.41], [-4.72, 5.6, 33.39], [-6.02, 6.78, 32.28], [-4.24, 7.27, 31.02], [-4.7, 5.58, 29.73], [-5.97, 6.74, 28.67], [-7.34, 7.95, 44.36], [-9.08, 7.49, 42.22], [-7.79, 6.31, 41.11], [-7.31, 7.97, 39.83], [-9.08, 7.5, 38.54], [-7.78, 6.32, 37.43], [-7.27, 8.0, 35.41], [-7.78, 6.31, 33.39], [-9.07, 7.5, 32.28], [-7.29, 7.97, 31.01], [-7.79, 6.32, 29.7], [-9.03, 7.47, 28.64], [1.02, 8.67, 44.36], [-0.73, 8.21, 42.22], [0.57, 7.02, 41.11], [1.05, 8.69, 39.83], [-0.72, 8.21, 38.54], [0.58, 7.03, 37.43], [1.09, 8.71, 35.41], [0.58, 7.03, 33.39], [-0.71, 8.22, 32.28], [1.07, 8.69, 31.0], [0.6, 7.03, 29.71], [-0.7, 8.23, 28.65]], "largest_force_eV_per_A": 0.059}, "notes_on_the_results": {"warnings": ["The joined cell has rearranged, moving an atom of Ag in AgAlS₂ by 1.6 Å, and another search could end elsewhere.", "The crystals have begun to react or mix, and the values include that. These atoms have lost at least half of their shortest bonds to their own crystal, and are bonded to the other: 2 S of AgAlS₂ (from Ag to Ti)."]}, "run_times": ["structure search with the learned potential PET-MAD and D3 (280 atoms): 887 s on 16 vCPUs (AMD EPYC).", "r²SCAN+rVV10 potentials and edges of a bulk crystal in our DFT code (8 atoms): 5 s on 16 vCPUs (AMD EPYC).", "HSE06 band edges of a bulk crystal in our DFT code (8 atoms): 9 s on 16 vCPUs (AMD EPYC).", "r²SCAN+rVV10 relaxation of a slab in our DFT code, 5 runs (112 to 280 atoms): 78 to 2,188 s each on 16 vCPUs (AMD EPYC, Intel Xeon).", "r²SCAN+rVV10 single point of a slab in our DFT code, 2 runs (280 atoms): 771 to 1,448 s each on 60 vCPUs (Intel Xeon).", "r²SCAN+rVV10 single point of a slab in our DFT code, 3 runs (112 to 168 atoms): 153 to 295 s each on 16 vCPUs (AMD EPYC)."]}